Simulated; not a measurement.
{"formula": "Li2Po", "space_group": "Fm-3m", "property": "band gap", "method": {"name": "HSE06, without phonons or spin–orbit coupling, but for the values that name the coupling", "program": "dft", "known_error": "We have no test against measurement on compounds of Po or At, and in our tests on 56 of Tl, Pb or Bi, HSE06 without spin–orbit coupling missed the measured gap by 0.5 eV on average, and was usually too wide."}, "notes": ["The change that spin–orbit coupling makes to the gap is from HSE06 made self-consistent with it.", "In our tests on 16 gaps under 4 eV, HSE06 with the coupling was 0.2 eV narrower than measured on average, and it can be 1 eV narrower in an ionic crystal.", "The remaining notes are on the crystal's structure and ground state.", "Nearly all the compounds of Po from which the hull is built are copies of like elements' compounds, so a missing competing phase is likelier than usual."], "values": {"band_gap_eV": 2.69, "gap_type": "direct", "valence_top_at": "Γ", "conduction_bottom_at": "Γ", "least_direct_gap_eV": 2.69, "band_gap_with_spin_orbit_eV": 1.88, "least_direct_gap_with_spin_orbit_eV": 1.88}, "structure": {"cell": {"a": 6.674}, "sites": [["Li", "8c", 0.25, 0.25, 0.25], ["Po", "4a", 0, 0, 0]], "relaxed_in": "r²SCAN+rVV10", "starting_structure": "a guess, made by putting other elements into another crystal's structure, with its cell estimated from like compounds, by learned potentials and a fit to DFT's volumes"}, "ground_state": {"method": "r²SCAN+rVV10", "program": "dft", "energy_above_hull_meV_per_atom": 0, "band_gap_eV": 2.5, "band_gap_with_spin_orbit_eV": 1.76, "magnetic_order": "none"}, "run_times": {"this_property": ["HSE06 single point with band energies (3 atoms, 5×5×5 k-mesh, bands at 1 k-point): 6 s on 16 vCPUs (Intel Xeon).", "HSE06 single point (3 atoms, 4×4×4 k-mesh): 4 s on 16 vCPUs (Intel Xeon).", "HSE06+SOC single point (3 atoms, 4×4×4 k-mesh): 18 s on 16 vCPUs (Intel Xeon).", "Together these used 7.5 vCPU-minutes."]}}